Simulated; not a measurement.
{"formula": "(NO2)RuF6", "space_group": "Cmmm", "property": "Bader charges", "method": {"name": "r²SCAN+rVV10, with Bader's analysis of the density", "program": "our DFT code", "known_error": "In our tests on over 100 crystals, our DFT code's and VASP's mean charges of an element differed by 0.01 e in the median, and by about 0.3 e at most, in perchlorates, where our DFT code's match a calculation with all the electrons."}, "notes": ["A Bader charge is not an oxidation state: in a salt it's usually smaller, and in an alloy it also counts how the atoms share the space.", "Our own script averages the atoms' charges, and gives any maximum of the density on a bond between two like atoms of a non-metal or metalloid to those atoms.", "The remaining notes are on the crystal's structure and ground state.", "Without a U, the gap in r²SCAN+rVV10 of a compound with moments on an open d shell can be several times too narrow.", "r²SCAN+rVV10 can choose the wrong magnetic order, or give one to a crystal that really has none."], "caution": "The crystal's structure or ground state is in some doubt; see the notes after the results.", "values": {"mean_charges_e": {"Ru": 2.54, "N": 1.07, "O": -0.08, "F": -0.58}, "mean_basin_volumes_Å3": {"Ru": 9.2, "N": 6.2, "O": 12.4, "F": 14.0}}, "structure": {"cell": {"a": 6.665, "b": 6.817, "c": 5.479}, "sites": [["Ru", "2a", 0, 0, 0], ["N", "2c", 0.5, 0, 0.5], ["O", "4h", 0.3327, 0, 0.5], ["F", "4g", 0.279, 0, 0], ["F", "8n", 0, 0.1909, 0.2449]], "relaxed_in": "r²SCAN+rVV10", "starting_structure": "a guess, made by putting other elements into another crystal's structure, and relaxing or resizing it with learned potentials"}, "ground_state": {"method": "r²SCAN+rVV10", "program": "our DFT code", "energy_above_hull_meV_per_atom": 0, "magnetic_order": "antiferromagnetic"}, "notes_on_the_results": {"notes": ["The remaining notes are on the crystal's structure and ground state.", "The ground state leaves out spin–orbit coupling, which is strong on Ru, and can change or remove the moments, and with them the order and any gap."]}, "run_times": {"this_property": ["Our DFT code, r²SCAN+rVV10 single point with Bader charges (20 atoms, 144 k-points, spin-polarised): 14 s on 16 vCPUs (Intel Xeon)."]}}